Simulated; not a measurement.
{"formula": "Ba4AgGaS6", "space_group": "P2_1/c", "property": "Bader charges", "method": {"name": "r²SCAN+rVV10, with Bader's analysis of the density", "program": "our DFT code", "known_error": "In our tests on over 100 crystals, our DFT code's and VASP's mean charges of an element differed by 0.01 e in the median, and by about 0.3 e at most, in perchlorates, where our DFT code's match a calculation with all the electrons."}, "notes": ["Sites are numbered by element in the order of the structure's list, and are given only where an element's atoms differ by 0.05 e or more.", "A Bader charge is not an oxidation state: in a salt it's usually smaller, and in an alloy it also counts how the atoms share the space.", "Our own script averages the atoms' charges, and gives any maximum of the density on a bond between two like atoms of a non-metal or metalloid to those atoms.", "The remaining notes are on the crystal's structure and ground state.", "r²SCAN+rVV10 puts Cu's and Ag's filled d levels too high, so such a compound's gap is typically 0.6 to 1.1 eV too narrow, and can close."], "values": {"mean_charges_e": {"Ag": 0.29, "Ba": 1.47, "Ga": 1.25, "S": -1.24}, "charges_of_unlike_sites_e": {"S1": -1.3, "S2": -1.29, "S3": -1.17, "S4": -1.15, "S5": -1.26, "S6": -1.26}, "mean_basin_volumes_Å3": {"Ag": 21.0, "Ba": 26.6, "Ga": 12.3, "S": 30.8}}, "structure": {"cell": {"a": 8.636, "b": 8.776, "c": 17.66, "beta": 104.19}, "sites": [["Ag", "4e", 0.0594, 0.1281, 0.3657], ["Ba", "4e", 0.098, 0.7486, 0.4593], ["Ba", "4e", 0.2192, 0.5804, 0.7125], ["Ba", "4e", 0.2573, 0.0798, 0.7871], ["Ba", "4e", 0.3946, 0.2389, 0.0428], ["Ga", "4e", 0.4446, 0.6271, 0.1349], ["S", "4e", 0.0154, 0.691, 0.2812], ["S", "4e", 0.0962, 0.1125, 0.9328], ["S", "4e", 0.2004, 0.5019, 0.1012], ["S", "4e", 0.3477, 0.0011, 0.3983], ["S", "4e", 0.4129, 0.6374, 0.5758], ["S", "4e", 0.4916, 0.1768, 0.2335]], "relaxed_in": "r²SCAN+rVV10", "starting_structure": "a guess, made by putting other elements into another crystal's structure, and relaxing or resizing it with learned potentials"}, "ground_state": {"method": "r²SCAN+rVV10", "program": "our DFT code", "energy_above_hull_meV_per_atom": 0, "magnetic_order": "none"}, "run_times": {"this_property": ["Our DFT code, r²SCAN+rVV10 single point with Bader charges (48 atoms, 36 k-points): 58 s on 16 vCPUs (AMD EPYC)."]}}